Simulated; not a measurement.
{"material": "amorphous As₃₅Te₆₅", "family": "chalcogenide glasses", "design": {"Ge": 0, "As": 35, "Sb": 0, "Si": 0, "Ga": 0, "chalcogens": {"Te": 100}}, "nominal_atomic_percent": {"As": 35, "Te": 65.0}, "method": "One small cell of this glass, which a learned potential quenched from the melt. r²SCAN-D3 in the DFT code relaxed the atoms without spin, in a cell whose volume the potential had set, and HSE06 was run on the result. A gap lies between a cell's highest filled and lowest empty levels at Γ. The gap without tail states leaves about four orbitals per hundred atoms out of each band. The formation energy is from the elements' crystals, with no correction. The quench is many orders of magnitude faster than any real melt's, and the glass has no hydrogen or pores, so a deposited film may be denser or lighter. This composition may crystallise or unmix when it is really melted. In tests r²SCAN-D3 lowered the potential's resting cells by 20 to 75 meV/atom, so the potential's structures are approximate.", "check_against_measurements": "None of these values has been checked against measurements.", "atoms_in_the_cell": {"As": 28, "Te": 52}, "shows_crystalline_order": false, "formation_energy_ev_per_atom": 0.123, "r2scan_gap_ev": 0.561, "r2scan_gap_without_tail_states_ev": 0.93, "hse06_gap_ev": 0.875, "hse06_gap_without_tail_states_ev": 1.255, "relaxation": {"converged": true, "steps": 24, "energy_change_ev": -4.81, "largest_force_left_ev_per_angstrom": 0.051}, "structure_from_the_learned_potential": {"cubic_cell_side_angstrom": 13.822, "positions_angstrom": {"As": [[5.782, 8.038, 6.133], [13.268, 9.701, 2.221], [9.891, 2.644, 4.831], [1.254, 11.403, 2.689], [1.832, 12.49, 13.146], [9.769, 9.646, 4.1], [8.783, 0.206, 10.607], [3.743, 8.59, 3.333], [5.259, 0.629, 9.611], [4.672, 7.439, 9.721], [4.4, 9.292, 7.781], [0.213, 0.866, 5.723], [12.587, 5.976, 1.01], [6.631, 0.866, 11.729], [0.192, 13.024, 1.124], [5.53, 9.908, 4.479], [1.211, 1.347, 1.913], [2.354, 8.109, 6.992], [12.037, 3.968, 7.486], [12.27, 12.281, 11.442], [10.781, 4.916, 5.539], [4.398, 7.828, 13.371], [13.528, 4.528, 3.801], [3.718, 6.989, 5.25], [11.571, 11.239, 9.255], [9.532, 8.216, 0.848], [7.752, 3.021, 6.13], [7.965, 6.685, 13.464]], "Te": [[5.087, 0.399, 2.611], [0.011, 5.867, 11.01], [2.471, 0.467, 4.098], [7.934, 0.579, 1.339], [6.162, 12.14, 12.383], [10.506, 0.459, 0.152], [2.911, 8.76, 11.136], [8.801, 13.493, 3.908], [8.662, 8.838, 7.875], [11.12, 1.478, 6.87], [12.415, 1.565, 10.124], [6.686, 8.653, 12.278], [6.966, 4.023, 10.712], [10.3, 11.606, 13.058], [7.464, 13.569, 8.366], [5.078, 3.75, 0.629], [5.406, 3.271, 8.57], [2.204, 4.585, 2.786], [9.034, 4.095, 1.882], [2.841, 6.013, 8.518], [9.71, 2.66, 10.331], [4.425, 5.337, 12.247], [1.311, 12.34, 8.518], [9.635, 6.095, 11.511], [1.227, 5.435, 0.191], [13.78, 7.99, 4.185], [5.418, 7.017, 2.084], [4.178, 11.921, 10.484], [13.588, 12.104, 6.141], [12.722, 1.978, 3.216], [6.33, 0.07, 5.148], [11.437, 3.634, 0.373], [8.868, 11.077, 6.197], [3.911, 11.359, 5.943], [11.981, 7.389, 12.539], [1.802, 1.236, 8.003], [2.549, 1.91, 11.112], [6.413, 4.035, 4.077], [9.695, 6.59, 2.952], [3.943, 3.744, 5.323], [0.182, 10.517, 12.399], [11.65, 8.233, 5.911], [9.556, 9.918, 10.307], [7.988, 10.004, 2.013], [11.568, 11.414, 3.321], [12.557, 6.901, 8.634], [3.186, 10.926, 0.961], [13.618, 9.504, 9.034], [3.781, 1.344, 13.686], [0.574, 4.172, 6.29], [8.669, 5.33, 7.03], [0.025, 2.172, 12.436]]}}, "structure_relaxed_by_dft": {"cubic_cell_side_angstrom": 13.822, "positions_angstrom": {"As": [[5.876, 7.262, 5.888], [13.158, 9.64, 2.479], [9.684, 3.181, 4.467], [1.323, 11.107, 2.992], [2.467, 12.393, 13.572], [9.397, 10.124, 3.78], [9.088, 0.255, 10.471], [3.814, 8.219, 3.311], [5.528, 0.921, 9.537], [4.587, 7.111, 9.644], [5.04, 8.639, 7.727], [13.629, 0.943, 5.873], [12.281, 6.478, 1.273], [6.858, 0.794, 11.656], [0.737, 12.976, 1.424], [5.7, 9.329, 4.443], [1.968, 1.078, 2.478], [2.727, 8.651, 6.782], [11.641, 3.805, 7.493], [12.475, 12.257, 11.569], [10.442, 5.171, 5.796], [4.601, 7.728, 13.425], [13.2, 4.166, 3.888], [3.5, 6.783, 5.303], [11.793, 11.262, 9.363], [9.521, 8.437, 1.052], [7.66, 2.885, 5.898], [8.258, 6.806, 13.481]], "Te": [[4.593, 0.219, 1.543], [0.611, 6.062, 10.57], [2.709, 0.488, 4.941], [8.026, 0.906, 0.827], [6.263, 12.137, 12.274], [10.419, 0.165, 13.561], [3.427, 9.387, 10.578], [8.354, 0.38, 3.589], [8.741, 9.236, 7.794], [11.091, 1.275, 6.907], [12.726, 1.377, 9.813], [6.814, 8.558, 12.221], [7.459, 4.108, 11.343], [10.623, 11.197, 13.186], [7.617, 13.818, 8.235], [4.686, 3.774, 0.693], [5.789, 3.574, 9.184], [1.753, 4.689, 2.949], [8.814, 4.591, 2.324], [2.522, 5.873, 8.565], [9.808, 2.78, 10.514], [4.598, 5.398, 12.196], [1.255, 12.003, 8.238], [10.04, 6.443, 11.536], [0.828, 5.721, 0.524], [13.673, 8.095, 4.568], [5.455, 6.674, 1.88], [5.426, 11.164, 9.751], [13.395, 12.028, 5.905], [12.935, 1.514, 3.309], [6.023, 12.675, 3.635], [11.171, 4.126, 0.804], [8.385, 11.338, 5.905], [3.872, 10.8, 5.642], [12.18, 7.733, 12.676], [1.371, 0.904, 8.622], [1.913, 3.403, 11.578], [5.789, 3.652, 4.142], [9.441, 7.206, 3.429], [3.607, 3.05, 5.696], [0.64, 10.742, 12.436], [11.331, 8.734, 6.174], [9.446, 10.476, 10.281], [7.779, 10.368, 1.659], [11.551, 11.605, 3.237], [12.318, 7.116, 8.221], [3.011, 10.199, 1.156], [13.448, 9.187, 9.677], [3.981, 1.701, 12.709], [0.214, 3.979, 6.366], [8.325, 4.967, 7.359], [13.703, 1.817, 12.461]]}}, "run_times": ["a learned potential's quench at 0.5 K/ps in LAMMPS, 4 melts to a run, 4 runs (400 atoms): 6,215 to 6,298 s each on 4 vCPUs (AMD EPYC).", "a learned potential's quench of 6 small cells in LAMMPS (80 atoms): 223 s on 4 vCPUs (AMD EPYC).", "r²SCAN-D3 relaxation, 6 runs (80 atoms): 225 to 661 s each on 16 vCPUs (Intel Xeon).", "r²SCAN-D3 single point, 6 runs (80 atoms): 19 to 65 s each on 16 vCPUs (AMD EPYC, Intel Xeon).", "HSE06 single point, 6 runs (80 atoms): 413 to 575 s each on 16 vCPUs (Intel Xeon)."]}